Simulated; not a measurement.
{"property": "local vibrational modes of a defect", "host": "silicon", "formula": "Si", "defect": "Te on a site of Si paired with an interstitial H", "symbol": "Te_Si–H_i", "charge": "+1", "space_group_of_the_host": "Fd-3m", "series": ["Local modes of an interstitial H paired with another defect, in silicon", "Local modes of Te_Si–H_i in silicon, by charge", "Local modes of Te_Si–H_i(+1) across hosts"], "method": "Every value is calculated by DFT, and not measured, in the plane-wave PAW program VASP 6.6.1, and is in the meta-GGA r²SCAN unless it's under another method's name. The cell has 216 sites, on the lattice of r²SCAN in our DFT code, with one mean-value k-point, a cutoff of 500 eV and the PAW files H_GW, Si and Te_GW. Its charge has a uniform background, and its forces no correction for that. Each run began with a rough one in PBEsol, from neutral atoms, whose mismatch in charge can set off a BRMIX warning there. The form and spin that it starts from were the lowest at this charge in HSE06, in a search of many sites, shapes and spins in our DFT code, on an earlier build, in which this charge is stable for some Fermi levels. That leaves out states whose carrier spreads into the host's bands. Such a search misses a lower form in about 4% of cases. r²SCAN relaxed that start, and moved the light atom (H#1) by ±0.02 Å along three axes. The other force constants began as the perfect supercell's in r²SCAN, with guessed springs for new bonds. Those that a local mode needs were then calculated, by further moves along it, until at least 95% of it lay along calculated moves. That analysis is by our own code. To compare methods, r²SCAN, the screened hybrid HSE06 and the GGAs PBEsol and RPBE were each set to relax the defect in a cell of 64 sites with one k-point, and to move it there along the highest of those modes, up to three (only the highest of a degenerate set), allowing for a small change in their shape. All keep that one lattice. Each method's own would change its values. A stretch's anharmonic levels solve Schrödinger's equation on r²SCAN's curve along that mode alone. That leaves out its coupling to bends, rotation and the neighbours' own motion, which matters most for H between two atoms or in a strong hydrogen bond. There is no dispersion term, spin–orbit coupling, temperature or zero-point expansion of the lattice.", "lab_check": "For modes of H, r²SCAN passed a check against 43 measured lines, mostly stretches, in Si, Ge, III–V and II–VI compounds and oxides. Taking the anharmonic fundamental where one is given, it was 3.3% off on average and 12% at worst, and its changes between defects in one host were 15% off, with the right sign in all 61 that were over 3%. Ten of those stretches have only a harmonic value, which was 5% too high on average. With the same anharmonic shifts, HSE06 was about 4% off (mostly too high), PBEsol 6% (mostly too low) and RPBE 3%. Over both H and heavier atoms, 45 isotope shifts were 4.6% off. Most of the measured lines were read in abstracts, reviews and tables, and no mode in a gap of the host's bands was among them.", "known_error": "In four defects in silicon, a 2×2×2 k-mesh changed the local modes in this cell by at most 1.3%. But it changed the two of H beside Pt by 6% and 25%, and H beside Ag didn't converge on it, so a defect with a deep level and a soft bond can be much further off. Harder PAW files at 950 eV changed 115 defects' modes by 0.5% on average and 7% at most. Moving every atom changed three defects' by at most 0.2%. A mode near a band's edge can count as local in one cell and not in another, and one can be missed if it's weakly localised, above all in a gap, or if it lies mostly on a displaced neighbour. Under 1,000 cm⁻¹ HSE06's values, which come from its forces, are now and then rough. ", "definitions": "A local mode here lies outside the perfect crystal's phonon bands (over 1% above their top, or in a gap and 2.5% clear of them), and has at least 30% of its kinetic energy on the light atoms and their neighbours. The defect's other atoms may have modes of their own, which are given apart, and only where they were calculated and lie over 2% above the bands. The point group is that of the atoms within about 3 Å of the defect, to 0.05 Å. Modes that it makes degenerate are given as one, at their mean, since the cell's shape and its k-points can split them, and can lower the point group too. Wavenumbers are harmonic unless they're called anharmonic, and are for each element's commonest isotope. Whether a mode shows in infrared absorption or Raman scattering isn't calculated. A light atom's force constants and own wavenumbers are with every other atom held, along its three principal axes, and aren't lines of a spectrum. Its quartiles are those of the wavenumbers among which its kinetic energy along that axis is shared once all atoms move. Inside the host's bands these are rough, since they rest mostly on the perfect crystal's force constants, and are no sharp lines. A small v is a vacancy.", "structure_in_r²SCAN": {"shape": "One Te lies on a 4-fold site of Si, with 4 Si at 2.59 to 3.08 Å. One H lies between the sites, with 1 Si at 1.52 Å. Those two atoms are 4.60 Å apart.", "point_group": "C3v", "atoms_Å": {"H#1": "0.000 0.000 0.000", "Si#2": "0.885 -0.874 0.871", "Te#3": "2.663 -2.654 2.647"}, "largest_force_left_eV/Å": 0.004}, "electrons_in_r²SCAN": {"net_spin_μB": 0, "least_gap_within_one_spin_at_the_k_point_eV": 1.09, "energies_of_other_net_spins_above_it_unrelaxed_with_64_sites_and_one_k_point_eV": {"2 μB": 1.34}}, "top_of_the_host's_phonon_bands_in_r²SCAN": "519 cm⁻¹, from the force constants of a perfect cell of 216 sites.", "local_modes": [{"r²SCAN_wavenumber_cm⁻¹": 1946, "degeneracy": 1, "lies": "275% above the host's phonon bands", "motion": "It mainly stretches Si#2–H#1.", "shares_of_its_kinetic_energy": {"H#1": 0.97, "Si#2": 0.03}, "moves_for_a_longest_of_1": {"H#1": "-0.58 0.58 -0.58"}, "changes_of_bonds_with_those_moves": {"H#1–Si#2": 1.03}, "direction_of_H#1's_move": "0° from a ⟨111⟩ direction", "isotopes_in_r²SCAN": [{"change": "D in place of H at H#1", "wavenumber_cm⁻¹": 1395, "shift_cm⁻¹": -550.5, "ratio_of_H's_to_D's": 1.395}, {"change": "³⁰Si in place of ²⁸Si at Si#2", "wavenumber_cm⁻¹": 1944, "shift_cm⁻¹": -1.8}], "anharmonic_in_r²SCAN": {"fundamental_cm⁻¹": 1857, "change_from_the_harmonic_%": -4.6, "first_overtone_cm⁻¹": 3626, "fundamental_with_D_cm⁻¹": 1350, "ratio_of_H's_to_D's": 1.376, "change_in_Si#2–H#1_in_Å_and_energy_in_eV": ["-0.340 1.429", "-0.170 0.262", "0.000 0.000", "0.170 0.149", "0.340 0.462", "0.509 0.819"]}, "by_method_with_64_sites_and_one_k_point_cm⁻¹": {"r²SCAN": 1915, "HSE06": 1915, "PBEsol": 1748, "RPBE": 1814}, "methods'_range_as_%_of_their_mean": 9.1}, {"r²SCAN_wavenumber_cm⁻¹": 798, "degeneracy": 2, "split_in_this_cell_into_cm⁻¹": [803, 793], "lies": "54% above the host's phonon bands", "motion": "H#1 moves across its bond to Si#2: a bend, or wag.", "shares_of_its_kinetic_energy": {"H#1": 0.98}, "isotopes_in_r²SCAN": [{"change": "D in place of H at H#1", "wavenumber_cm⁻¹": 571, "shift_cm⁻¹": -227.0, "ratio_of_H's_to_D's": 1.397}], "by_method_with_64_sites_and_one_k_point_cm⁻¹": {"r²SCAN": 818, "HSE06": 839, "PBEsol": 751, "RPBE": 780}, "methods'_range_as_%_of_their_mean": 11.1}], "light_atoms_in_r²SCAN": [{"atom": "H#1", "neighbours_Å": {"Si#2": 1.519}, "principal_axes": [{"axis": "-0.58 0.58 -0.58", "force_constant_eV/Å²": 13.7, "own_wavenumber_cm⁻¹": 1919, "quartiles_cm⁻¹": [1950, 1950, 1950]}, {"axis": "-0.06 0.67 0.74", "force_constant_eV/Å²": 2.36, "own_wavenumber_cm⁻¹": 798, "quartiles_cm⁻¹": [800, 800, 800]}, {"axis": "0.81 0.46 -0.36", "force_constant_eV/Å²": 2.3, "own_wavenumber_cm⁻¹": 788, "quartiles_cm⁻¹": [790, 790, 790]}], "harmonic_zero_point_energy_saved_by_D_meV": 63}], "bonds_by_method_with_64_sites_and_one_k_point_Å": {"H#1–Si#2": {"r²SCAN": 1.525, "HSE06": 1.531, "PBEsol": 1.564, "RPBE": 1.548}}, "host_crystal": {"primitive_cell_Å": ["0.0000 2.7221 -2.7221", "-2.7221 -2.7221 0.0000", "0.0000 2.7221 2.7221"], "supercell_matrices": {"216 sites": [[-3, -6, -3], [-3, 0, 3], [-3, 0, -3]], "64 sites": [[-2, -4, -2], [-2, 0, 2], [-2, 0, -2]]}}, "run_times": ["r²SCAN relaxation, force constants and local modes, in VASP, in the main cell (217 atoms): 4,572 s on 32 vCPUs (AMD EPYC).", "r²SCAN relaxation and displacements, in VASP, in the small cell (65 atoms): 210 s on 16 vCPUs (Intel Xeon).", "HSE06 relaxation and displacements, in VASP, in the small cell (65 atoms): 530 s on 16 vCPUs (Intel Xeon).", "PBEsol relaxation and displacements, in VASP, in the small cell (65 atoms): 108 s on 16 vCPUs (AMD EPYC).", "RPBE relaxation and displacements, in VASP, in the small cell (65 atoms): 116 s on 16 vCPUs (AMD EPYC).", "r²SCAN single point at another spin, in VASP, in the small cell (65 atoms): 53 s on 16 vCPUs (AMD EPYC)."]}